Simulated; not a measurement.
{"property": "binding of a point defect to a dislocation", "host": "Ag", "host_structure": "fcc", "dislocation": "1/2⟨110⟩ edge dislocation", "burgers_vector": "1/2⟨110⟩, 2.87 Å long", "line": "⟨112⟩", "glide_plane": "{111}", "defect": "Re in place of Ag", "series": ["Substitutes for Ag, and its vacancy, at the 1/2⟨110⟩ edge dislocation in Ag, by defect", "Re in place of Ag at the dislocations of Ag, by dislocation", "Substitutional Re at the 1/2⟨110⟩ edge dislocation in fcc elements, by host"], "definition": "The defect's energy in the perfect crystal less that at its best place found at the core, each over the same cell without it, so that a positive value means attraction. The defect is defined by the atoms added and removed, and may take any shape.", "cell": "A periodic cell of 744 atoms, 9.9 Å long along the line, has two straight dislocations of opposite sign. Each lies 25 Å from the nearest other, and the cell was strained to cancel its mean normal stresses across the line, which leaves shear stresses of up to 0.5 GPa. Like dislocations repeat every 45 Å on a glide plane, which makes a split or spread core narrower than a lone one. One dislocation takes the defect.", "method": "Plane-wave PAW DFT in our DFT code, at 0 K, with no vibrations or spin–orbit coupling. Every run has a cutoff of 330 eV (the middle of its fade, and below the program's default for many elements), with our DFT code's larger frozen core for Ag, and Gaussian smearing of 0.25 eV. PBEsol relaxed the structures, at its own lattice. The values in r²SCAN and RPBE are single points on those, scaled to each one's own volume. Each supercell's energy follows our DFT code's search for lower electronic states, magnetic ones included. The reference is a perfect supercell of 288 atoms with the same length along the line. Forces are under 0.02 eV/Å, with the atoms over 11 Å across the line from the defect held, on a 1×1×2 k-mesh that is shifted by a quarter step. Half-shifted meshes of 2×2×6 and 3×3×6 in the two cells, run from the same moments with no new search, change PBEsol's binding by -0.10 eV, which is added to each method's value. They also decide between places within 0.08 eV.", "search": "At the core the learned potential PET-MAD made 39 relaxations, from unlike sites and from random leaps. DFT relaxed 6 structures: the lowest of those and some sites picked for their strain or bonding. The perfect crystal was searched likewise, with 1 in DFT.", "known_errors": "This kind of calculation narrowly missed its check against measurements. r²SCAN gave 9 of 13 bindings within a factor of 1.5 (median error 18%), while H in Al, N in Fe, O in Ta and Ag in Al were 36 to 70% too weak. Differences between like cases had 13 of 16 signs right, but a median error of 53%, where 50% was allowed. That covers only the hosts Al, Fe, Ni, Cu, Ag, Ta and W. In a test with embedded-atom potentials, this cell bound a vacancy 16% more strongly in Al and 26% more strongly in Cu than a cell over twice as wide. In 5 DFT repeats, a line at least half as long again changed the binding by 0.015 eV (3%) on average. In 11 random cases, a search twice as wide and from another seed changed none by over 0.03 eV (3%). On nine bindings in Al, Cu, Mo and W, eight of them in smaller cells, r²SCAN in VASP differed by 0.012 eV (2%) on average, and by at most 0.035 eV (9%). On 27 in Al, Nb and Ta it differed by 0.029 eV (4%) on average, and most for Fe, whose moments differed too: by 0.12 eV (14%) in Ta, and by 0.23 eV in Nb, where our DFT code found no binding. In 58 tests of r²SCAN, PBEsol and RPBE on small cells, these settings gave forces within 0.5% of those at 600 eV with the default cores.", "doubts": ["Some of these results are doubtful; see the notes after them."], "binding_energy_eV": {"PBEsol": 0.01, "r²SCAN": -0.03, "RPBE": -0.03}, "agreement": "At least one is within 0.03 eV of zero, so the sign is unsure. They span 0.04 eV, or 171% of their mean size.", "by_place": {"about": "PBEsol's binding at each unlike place that it relaxed, on the relaxations' mesh, plus the finer meshes' change of the best place's binding. So the other rows can be 0.1 eV off.", "columns": ["x from the core's middle (Å)", "y", "the clean site's volume (% over the crystal's)", "nearest atoms", "binding (eV)"], "rows": [[-2.8, -5.6, -1.3, "12 Ag at 2.77–2.87 Å", 0.01], [-5.5, -3.2, -2.1, "12 Ag at 2.76–2.85 Å", 0.01], [-4.1, -3.3, -1.9, "12 Ag at 2.76–2.87 Å", 0.0], [18.1, -0.4, 0.0, "12 Ag at 2.82–2.84 Å", -0.01, "between the dislocations"], [-5.4, -0.9, -2.0, "11 Ag at 2.71–2.87 Å", -0.09], [-6.2, 1.5, 5.7, "12 Ag at 2.75–3.17 Å", -0.22]]}, "structures_in_PBEsol": {"about": "Of the main states. Atoms are given in Å from the guest, with z along the line, and at the core y normal to {111}. The crystal's nearest neighbours are 2.87 Å apart. A Löwdin charge depends on its basis, and suits only a comparison of the two places.", "clean_core": {"atoms_unlike_the_crystal's_by_common_neighbour_analysis_in_4.96_ang_of_line": {"hcp": 12, "other": 9}}, "at_the_core": {"ang_from_the_core's_middle": 6.3, "side": "the extra half-plane's (compressed)", "clean_site's_Voronoi_volume_percent_over_the_crystal's": -1.3, "nearest_atoms": "12 Ag at 2.77–2.87 Å", "ang_off_its_site": 0.0, "host_atoms_that_moved_over_0.3_bonds": 0, "Lowdin_charge_e": -0.44, "moment_added_to_the_cell_muB": 0.0, "atoms": ["Re 0.00 0.00 0.00", "Ag 2.77 -0.01 -0.02", "Ag -2.77 0.03 0.04", "Ag -1.39 0.01 -2.44", "Ag 1.39 0.00 2.44", "Ag -1.36 2.34 0.82", "Ag 1.38 -0.01 -2.47", "Ag -1.41 -2.32 -0.80", "Ag 1.40 2.34 0.76", "Ag 1.37 -2.34 -0.82", "Ag -1.38 0.02 2.48", "Ag -0.02 -2.33 1.64", "Ag 0.02 2.33 -1.67", "Ag -2.77 2.40 -1.63", "Ag 2.79 -2.39 1.65", "Ag -2.83 -2.33 1.70", "Ag 0.02 2.38 3.28", "Ag 2.80 2.38 -1.73", "Ag -0.02 -2.37 -3.32"]}, "in_the_perfect_crystal": {"nearest_atoms": "12 Ag at 2.83–2.84 Å", "ang_off_its_site": 0.0, "host_atoms_that_moved_over_0.3_bonds": 0, "Lowdin_charge_e": -0.42, "moment_added_to_the_cell_muB": 0.0, "atoms": ["Re 0.00 0.00 0.00", "Ag 0.00 -2.31 1.63", "Ag 0.00 2.31 -1.63", "Ag -1.41 0.00 2.45", "Ag 2.83 0.00 0.00", "Ag 1.42 -2.31 -0.83", "Ag -1.42 -2.31 -0.83", "Ag 1.41 0.00 -2.46", "Ag -1.42 2.31 0.83", "Ag -2.84 0.00 0.00", "Ag 1.41 0.00 2.46", "Ag -1.42 0.00 -2.46", "Ag 1.42 2.32 0.82", "Ag 2.87 -2.34 1.65", "Ag -2.87 -2.35 1.66", "Ag 2.87 2.35 -1.66", "Ag -2.88 2.35 -1.66", "Ag 0.00 2.35 3.32", "Ag 0.00 -2.34 -3.33"]}}, "notes_on_the_results": {"doubts": ["The defect's moment at the core is 2.0 μB in r²SCAN and 1.9 μB in RPBE, but its structure was relaxed with 0.0.", "The defect's moment in the perfect crystal is 2.2 μB in r²SCAN and 2.1 μB in RPBE, but its structure was relaxed with 0.0.", "The defect is hardly bound or is repelled, so the value is only that of the best place tried, 6 Å from the core's middle, and would tend to zero farther out."]}, "run_times": ["PBEsol relaxation of the host alone in the dipole's cell, with a search for lower electronic states, in our DFT code (744 atoms): 207 s on one H200.", "a search of a defect's sites and shapes, with the learned potential PET-MAD, 2 runs (288 to 744 atoms): 65 to 283 s each on 16 vCPUs (AMD EPYC, Intel Xeon).", "PBEsol relaxation of the defect in the dipole's cell, with a search for lower electronic states, in our DFT code, 6 runs (744 atoms): 289 to 468 s each on one H100.", "PBEsol single point of the host alone in the dipole's cell, on a finer mesh, in our DFT code (744 atoms): 96 s on one H200.", "PBEsol single point of the defect in the dipole's cell, on a finer mesh, in our DFT code, 3 runs (744 atoms): 181 to 189 s each on one H100.", "r²SCAN single point of the defect in the dipole's cell, with a search for lower electronic states, in our DFT code (744 atoms): 395 s on one H100.", "r²SCAN single point of the host alone in the dipole's cell, with a search for lower electronic states, in our DFT code (744 atoms): 300 s on one H100.", "RPBE single point of the defect in the dipole's cell, with a search for lower electronic states, in our DFT code (744 atoms): 258 s on one H100.", "RPBE single point of the host alone in the dipole's cell, with a search for lower electronic states, in our DFT code (744 atoms): 197 s on one H200.", "PBEsol relaxation of the host alone in the perfect supercell, with a search for lower electronic states, in our DFT code (288 atoms): 394 s on 32 vCPUs (AMD EPYC).", "PBEsol relaxation of the defect in the perfect supercell, with a search for lower electronic states, in our DFT code (288 atoms): 50 s on one H100.", "PBEsol single point of the host alone in the perfect supercell, on a finer mesh, in our DFT code (288 atoms): 27 s on one H200.", "PBEsol single point of the defect in the perfect supercell, on a finer mesh, in our DFT code (288 atoms): 34 s on one H100.", "r²SCAN single point of the defect in the perfect supercell, with a search for lower electronic states, in our DFT code (288 atoms): 58 s on one H100.", "r²SCAN single point of the host alone in the perfect supercell, with a search for lower electronic states, in our DFT code (288 atoms): 821 s on 32 vCPUs (AMD EPYC).", "RPBE single point of the defect in the perfect supercell, with a search for lower electronic states, in our DFT code (288 atoms): 33 s on one H100.", "RPBE single point of the host alone in the perfect supercell, with a search for lower electronic states, in our DFT code (288 atoms): 510 s on 32 vCPUs (AMD EPYC)."]}